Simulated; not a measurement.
{"formula": "Rb3TeSe", "space_group": "P-6", "property": "band gap", "method": {"name": "HSE06, without phonons or spin–orbit coupling, but for the values that name the coupling", "program": "dft", "known_error": "In our tests on 150 semiconductors to which it gave 1 to 4 eV, HSE06 missed the measured gap by 0.3 eV on average, and was up to about 1 eV too narrow in ionic ones."}, "notes": ["The change that spin–orbit coupling makes to the gap is from HSE06 made self-consistent with it.", "In our tests on 16 gaps under 4 eV, HSE06 with the coupling was 0.2 eV narrower than measured on average, and it can be 1 eV narrower in an ionic crystal."], "caution": "The crystal's structure or ground state is in some doubt; see the notes after the results.", "structure": {"cell": {"a": 9.126, "c": 5.725}, "sites": [["Rb", "3j", 0.0375, 0.4254, 0], ["Rb", "3k", 0.2823, 0.2423, 0.5], ["Te", "1a", 0, 0, 0], ["Te", "1d", "1/3", "2/3", 0.5], ["Se", "2i", "2/3", "1/3", 0.2894]], "relaxed_in": "r²SCAN+rVV10", "starting_structure": "a guess, made by putting other elements into another crystal's structure, and relaxing or resizing it with learned potentials"}, "values": {"band_gap_eV": 1.92, "gap_type": "indirect", "valence_top_at": "M", "conduction_bottom_at": "A", "least_direct_gap_eV": 2.3, "least_direct_gap_at": "H", "band_gap_with_spin_orbit_eV": 1.82, "least_direct_gap_with_spin_orbit_eV": 2.1}, "ground_state": {"method": "r²SCAN+rVV10", "program": "dft", "energy_above_hull_meV_per_atom": 2, "band_gap_eV": 1.28, "band_gap_with_spin_orbit_eV": 1.19, "magnetic_order": "none"}, "notes_on_the_results": {"notes": ["The remaining notes are on the crystal's structure and ground state.", "Learned potentials relaxed some other structures of this formula and put them higher, and DFT didn't calculate them, so one may still be lower."]}, "run_times": {"this_property": ["HSE06 single point with band energies, 2 runs (10 atoms): 15 s (12 k-points, bands at 3 k-points) and 30 s (45 k-points, bands at 5 k-points) on 16 vCPUs (AMD EPYC).", "HSE06+SOC single point with band energies (10 atoms, 12 k-points, bands at 3 k-points): 72 s on 16 vCPUs (AMD EPYC).", "Together these used 31 vCPU-minutes."]}}